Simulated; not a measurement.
{"formula": "YMnSiN", "space_group": "P4/nmm", "property": "magnetic ground state among collinear orders", "method": {"name": "r²SCAN", "program": "dft", "known_error": "On metals of V to Ni other than oxides and halides in our tests, it told rightly whether a magnet has a net moment or is an antiferromagnet in 82 of 96, made strong magnets' net moments 14% too large on average, and gave moments to 13 of 22 that have no magnetic order. Its competing phases and elements may have used any of our builds. Put on one zero, their energies agreed within 0.13 meV per atom in nine of ten, but about one magnetic run in fifty ended in another state."}, "notes": ["The moments are spins alone, and a site's is that within a sphere whose radius is about 0.4 of its atom's shortest bond.", "Plain r²SCAN's moments in the antiferromagnetic metals that we tested were about right where the measured ones are large, but 1 to 2 μB too high where those are about 2 μB or less. Plain r²SCAN also gives moments, small or large, to many metals that have no magnetic order."], "caution": "Some of these results are doubtful; see the notes after them.", "values": {"magnetic_order": "antiferromagnetic", "kind_of_order_is_decided_in_this_method": true, "net_moment_μB_per_formula_unit": 0.0, "site_moments_μB": {"Mn": [2.32, -2.32], "Si": [0.04, -0.04, 0.0], "N": [0.04, -0.04, 0.0]}, "list_of_orders": [{"order": "spins opposed in none of the Mn–Mn pairs at 2.58 Å and all at 8.49 Å", "energy_meV_per_magnetic_atom": -5.7}, {"order": "the ground state's order (spins opposed in 1/4 of the Mn–Mn pairs at 2.58 Å and all at 8.49 Å)", "energy_meV_per_magnetic_atom": -3.0}, {"order": "spins opposed in half of the Mn–Mn pairs at 2.58 Å and none at 8.49 Å", "energy_meV_per_magnetic_atom": -2.4}, {"order": "spins opposed in none of the Mn–Mn pairs at 2.58 Å and half at 8.49 Å", "energy_meV_per_magnetic_atom": -2.2}, {"order": "parallel spins", "energy_meV_per_magnetic_atom": 0}, {"order": "spins opposed in all of the Mn–Mn pairs at 2.58 Å and all at 8.49 Å", "energy_meV_per_magnetic_atom": 102}]}, "structure": {"origin_choice": 2, "cell": {"a": 3.648, "c": 8.546}, "sites": [["Y", "2c", 0.25, 0.25, 0.3508], ["Mn", "2a", 0.75, 0.25, 0], ["Si", "2c", 0.25, 0.25, 0.8266], ["N", "2c", 0.25, 0.25, 0.6202]], "relaxed_in": "r²SCAN", "starting_structure": "a guess, made by putting other elements into a known structure and scaling its cell"}, "ground_state": {"method": "r²SCAN", "program": "dft", "energy_above_hull_meV_per_atom": 103}, "notes_on_the_results": {"notes": ["By their coarse meshes of k-points, the list's energies can be several meV off.", "Spins are opposed in 1/4 of the Mn–Mn pairs at 2.58 Å and in half at 3.65 Å. The spins form (112) layers 2.2 Å apart, two up and two down.", "This is the lowest state found from 17 collinear starts. The list's distances and energies, per Mn, are from rougher runs with fewer k-points, on the structure relaxed from parallel spins. With the two compared states relaxed and with the full k-points, this state lies 15.8 meV per Mn below parallel spins. The order that is lowest in the list ends 9.9 meV per Mn above this one. The list leaves out further states, from −0.2 up.", "In its magnetic order, a distortion shifts atoms by up to 0.05 Å, which is averaged out in the structure that is given."]}}